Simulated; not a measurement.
{"property": "local vibrational modes of a defect", "host": "zinc-blende GaAs", "formula": "GaAs", "defect": "Cu on a site of Ga paired with S on a site of As", "symbol": "Cu_Ga–S_As", "charge": "0", "method": "Plane-wave PAW DFT in VASP 6.6.1, in the meta-GGA r²SCAN, was to relax the defect in a supercell, of 64 sites with a 2×2×2 k-mesh, and find its modes by finite displacements. The form and spin that it starts from were the lowest at this charge in HSE06, in a search of many sites, shapes and spins in our DFT code, on an earlier build, in which this charge is stable for some Fermi levels. That leaves out states whose carrier spreads into the host's bands. Such a search misses a lower form in about 4% of cases.", "no_result_in_r²SCAN_in_that_cell": "Its highest filled level and its lowest empty one nearly coincide. So it has no wavenumbers here, which doesn't show that the real defect lacks local modes.", "run_times": ["r²SCAN relaxation, force constants and local modes, in VASP, with no result: 1,176 s on 32 vCPUs (AMD EPYC)."]}